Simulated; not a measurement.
{"material": "amorphous Sb₂₃Si₉Ge₇Se₃₄.₂S₂₆.₈", "family": "chalcogenide glasses", "design": {"Ge": 7, "As": 0, "Sb": 23, "Si": 9, "Ga": 0, "chalcogens": {"Se": 56, "S": 44}}, "nominal_atomic_percent": {"Sb": 23, "Si": 9, "Ge": 7, "Se": 34.16, "S": 26.84}, "method": "One small cell of this glass, which a learned potential quenched from the melt. r²SCAN-D3 in the DFT code relaxed the atoms without spin, in a cell whose volume the potential had set, and HSE06 was run on the result. A gap lies between a cell's highest filled and lowest empty levels at Γ. The gap without tail states leaves about four orbitals per hundred atoms out of each band. The formation energy is from the elements' crystals, with no correction. The quench is many orders of magnitude faster than any real melt's, and the glass has no hydrogen or pores, so a deposited film may be denser or lighter. This composition may crystallise or unmix when it is really melted. In tests r²SCAN-D3 lowered the potential's resting cells by 20 to 75 meV/atom, so the potential's structures are approximate.", "check_against_measurements": "None of these values has been checked against measurements.", "atoms_in_the_cell": {"Ge": 6, "S": 21, "Sb": 18, "Se": 27, "Si": 7}, "shows_crystalline_order": false, "formation_energy_ev_per_atom": -0.306, "r2scan_gap_ev": 1.441, "r2scan_gap_without_tail_states_ev": 2.048, "hse06_gap_ev": 1.829, "hse06_gap_without_tail_states_ev": 2.535, "relaxation": {"converged": true, "steps": 25, "energy_change_ev": -2.276, "largest_force_left_ev_per_angstrom": 0.048}, "structure_from_the_learned_potential": {"cubic_cell_side_angstrom": 13.353, "positions_angstrom": {"Ge": [[4.621, 11.829, 0.773], [9.445, 11.649, 8.094], [10.495, 12.352, 4.726], [10.703, 5.592, 8.832], [3.151, 8.832, 0.939], [3.339, 1.683, 6.18]], "S": [[11.413, 3.735, 7.753], [4.713, 0.428, 7.577], [11.632, 11.117, 8.507], [10.744, 1.002, 5.663], [8.525, 8.756, 12.485], [11.773, 8.791, 11.088], [11.253, 9.189, 1.053], [5.705, 7.722, 9.646], [1.29, 13.19, 8.429], [1.355, 3.358, 8.904], [13.118, 1.001, 2.978], [8.718, 9.748, 9.189], [12.554, 1.663, 10.601], [6.961, 11.331, 1.077], [1.242, 9.28, 13.227], [9.976, 11.716, 12.159], [8.031, 1.845, 7.256], [8.314, 3.934, 2.54], [9.65, 5.917, 0.182], [12.052, 5.219, 10.609], [6.625, 12.902, 4.111]], "Sb": [[9.261, 6.229, 2.85], [5.54, 5.303, 1.804], [13.223, 10.672, 1.452], [1.085, 8.505, 6.774], [12.468, 4.566, 0.552], [5.983, 2.197, 8.571], [6.402, 5.588, 12.362], [7.634, 10.97, 11.883], [4.608, 7.821, 4.876], [3.934, 6.056, 9.231], [7.969, 6.978, 6.859], [7.753, 0.167, 2.025], [9.157, 0.817, 9.15], [2.173, 6.258, 4.291], [1.178, 2.975, 3.03], [13.165, 0.603, 5.386], [1.538, 11.106, 9.758], [2.103, 12.309, 12.358]], "Se": [[8.848, 11.092, 5.852], [11.314, 7.652, 7.717], [1.286, 3.108, 0.476], [12.684, 11.426, 4.976], [5.679, 5.837, 6.186], [2.861, 1.259, 11.356], [3.651, 10.454, 2.589], [7.484, 3.199, 12.457], [9.42, 5.393, 5.49], [3.609, 9.201, 6.818], [2.304, 7.728, 10.429], [0.796, 8.436, 4.176], [1.433, 5.942, 6.84], [4.547, 0.904, 1.455], [10.112, 12.428, 2.398], [3.063, 13.04, 4.676], [4.287, 4.533, 11.327], [3.094, 6.478, 1.4], [6.91, 0.451, 10.337], [5.028, 8.951, 12.787], [4.173, 11.031, 9.79], [8.381, 5.618, 9.11], [12.47, 4.64, 3.155], [10.865, 2.515, 0.376], [6.926, 7.368, 2.49], [5.025, 2.722, 4.64], [12.968, 12.583, 13.033]], "Si": [[9.079, 3.905, 0.543], [4.235, 8.915, 10.632], [4.86, 0.669, 3.705], [10.429, 9.661, 12.528], [12.645, 3.496, 9.483], [1.192, 1.427, 9.826], [10.821, 9.306, 9.241]]}}, "structure_relaxed_by_dft": {"cubic_cell_side_angstrom": 13.353, "positions_angstrom": {"Ge": [[4.702, 11.771, 0.461], [9.214, 11.747, 8.321], [10.157, 12.434, 4.971], [11.066, 5.924, 8.645], [3.164, 8.725, 0.627], [3.222, 0.953, 6.419]], "S": [[11.712, 4.149, 7.406], [5.283, 0.256, 7.138], [11.442, 11.357, 8.727], [10.61, 0.963, 6.071], [8.467, 8.697, 12.91], [11.55, 8.823, 11.242], [11.304, 9.411, 1.265], [5.613, 7.479, 9.261], [1.492, 12.992, 8.518], [1.508, 3.223, 8.61], [0.051, 0.872, 3.354], [8.605, 9.759, 9.332], [12.415, 1.719, 10.073], [6.924, 11.343, 1.425], [1.22, 9.189, 12.965], [9.752, 11.753, 12.363], [8.066, 2.275, 8.118], [8.433, 4.193, 2.36], [10.125, 5.978, 0.026], [12.319, 5.26, 10.415], [6.66, 0.394, 4.11]], "Sb": [[9.541, 6.365, 2.821], [5.436, 5.297, 1.582], [0.037, 10.724, 1.279], [1.869, 8.807, 6.437], [12.684, 4.742, 0.6], [5.726, 1.94, 8.804], [6.623, 5.668, 12.253], [7.424, 10.838, 12.331], [4.623, 6.591, 4.797], [3.97, 5.644, 9.139], [8.004, 6.981, 6.756], [7.677, 0.35, 1.893], [8.867, 0.724, 9.793], [1.371, 6.203, 3.948], [1.233, 2.928, 3.725], [12.994, 0.371, 5.732], [1.492, 11.047, 10.067], [2.015, 12.518, 12.458]], "Se": [[8.506, 11.201, 6.078], [11.66, 8.072, 7.813], [1.563, 3.299, 1.257], [12.289, 11.326, 5.101], [6.08, 5.181, 6.407], [2.505, 1.488, 11.474], [3.639, 10.38, 2.203], [7.802, 3.294, 12.366], [9.714, 5.689, 5.408], [4.426, 8.862, 5.944], [2.203, 7.415, 10.078], [0.957, 8.71, 3.959], [1.428, 6.27, 6.604], [4.433, 0.742, 1.314], [10.0, 12.778, 2.664], [3.265, 12.508, 4.659], [4.529, 4.44, 11.392], [2.977, 6.431, 1.184], [6.475, 0.211, 10.638], [4.999, 8.587, 12.424], [4.019, 10.698, 9.467], [8.76, 5.963, 9.079], [12.134, 5.387, 3.116], [11.183, 2.636, 0.521], [6.349, 7.328, 2.969], [3.9, 2.681, 4.34], [12.773, 12.494, 12.836]], "Si": [[9.397, 4.052, 0.422], [4.12, 8.598, 10.285], [4.595, 0.607, 3.558], [10.321, 9.727, 12.759], [12.804, 3.617, 9.147], [1.146, 1.389, 9.684], [10.734, 9.479, 9.389]]}}, "run_times": ["a learned potential's quench at 0.5 K/ps in LAMMPS, 4 melts to a run, 4 runs (399 to 401 atoms): 4,468 to 4,706 s each on 4 vCPUs (Intel Xeon).", "a learned potential's quench of 6 small cells in LAMMPS (79 atoms): 231 s on 4 vCPUs (AMD EPYC).", "r²SCAN-D3 relaxation, 6 runs (77 to 79 atoms): 190 to 430 s each on 16 vCPUs (AMD EPYC, Intel Xeon).", "r²SCAN-D3 single point, 6 runs (77 to 79 atoms): 10 to 22 s each on 16 vCPUs (AMD EPYC, Intel Xeon).", "HSE06 single point, 6 runs (77 to 79 atoms): 26 to 43 s each on 16 vCPUs (AMD EPYC, Intel Xeon)."]}